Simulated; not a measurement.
{"series": "Adsorption of ethyl compounds, EtX, on hydroxylated monoclinic HfO₂(-111), with 2.3 terminal OH, 2.3 bridging OH and 2.3 H₂O per nm², beyond DFT", "what_changes": "the head group X", "about": "These values are gathered from the members' own records, and the series may have further members that aren't given here. A pair of members is compared in the methods that have both. The methods disagree on it if two put it in opposite orders, each by more than any stated margin, and it's otherwise too close to tell if one is within that margin. Signs are counted likewise. A percentage is null where the mean size is within the margin. Agreement between methods doesn't show that they're right.", "quantities": [{"quantity": "adsorption energy, in eV", "methods_and_checks": ["Plane-wave PAW DFT, with one adsorbate in a periodic slab's cell. A learned potential proposed the poses, r²SCAN+rVV10 relaxed the best, and the other functionals took its lowest structure, which they relaxed again on metals and left as it was elsewhere, so another form may be lower in them. Each value is for the lowest structure found in which the adsorbate stays whole, counted from the clean slab and the free adsorbate, and is negative for binding. A member that reacted in every start, or in effect in its lowest structure, is missing. Reactions weren't searched for and no barrier was calculated, so a member with no remark on a lower product may be only metastable too. Members can also differ in their cell, as each one's coverage shows, and unlike surfaces in their slab's thickness and in how fully they're ended. The methods beyond DFT are single points on r²SCAN+rVV10's structures. The RPA takes the whole slab and PBEsol's orbitals, and rSE adds renormalised single excitations. A CCSD(T)-corrected value is RPA+rSE's on the slab, or failing that r²SCAN+rVV10's, plus CCSD(T)'s difference from it on a capped cluster."], "members": [{"member": "EtOH", "note": "0.8 per nm²; O bonded to the surface's Hf at 2.30 Å; in r²SCAN+rVV10 its class is unchecked against measurements; in RPA+rSE its class is unchecked against measurements", "RPA+rSE": -1.22, "RPA": -1.08, "r²SCAN+rVV10": -1.26, "rev-vdW-DF2": -1.08, "RPBE-D3": -0.96, "HSE06-D3": -1.19, "ωB97M-V": -1.25}, {"member": "EtSH", "note": "0.8 per nm²; S bonded to the surface's Hf at 2.87 Å; in r²SCAN+rVV10 its class is unchecked against measurements; in RPA+rSE its class is unchecked against measurements", "RPA+rSE": -0.96, "RPA": -0.74, "r²SCAN+rVV10": -0.97, "rev-vdW-DF2": -0.79, "RPBE-D3": -0.8, "HSE06-D3": -1.0, "ωB97M-V": -0.96}], "agreement": {"margin": 0.05, "all methods": {"on_each_member's_sign": {"agree": 2, "disagree": 0}, "on_each_pair's_order": {"agree": 1, "disagree": 0}}, "RPA against RPA+rSE": {"on_each_member's_sign": {"agree": 2, "disagree": 0}, "on_each_pair's_order": {"agree": 1, "disagree": 0}, "mean_difference": 0.18, "mean_absolute_difference_as_percent_of_the_mean_size": 16.5, "mean_absolute_difference_in_changes_between_members_as_percent_of_their_mean_size": 30.8}, "r²SCAN+rVV10 against RPA+rSE": {"on_each_member's_sign": {"agree": 2, "disagree": 0}, "on_each_pair's_order": {"agree": 1, "disagree": 0}, "mean_difference": -0.025, "mean_absolute_difference_as_percent_of_the_mean_size": 2.3, "mean_absolute_difference_in_changes_between_members_as_percent_of_their_mean_size": 11.5}, "rev-vdW-DF2 against RPA+rSE": {"on_each_member's_sign": {"agree": 2, "disagree": 0}, "on_each_pair's_order": {"agree": 1, "disagree": 0}, "mean_difference": 0.155, "mean_absolute_difference_as_percent_of_the_mean_size": 14.2, "mean_absolute_difference_in_changes_between_members_as_percent_of_their_mean_size": 11.5}, "RPBE-D3 against RPA+rSE": {"on_each_member's_sign": {"agree": 2, "disagree": 0}, "on_each_pair's_order": {"agree": 1, "disagree": 0}, "mean_difference": 0.21, "mean_absolute_difference_as_percent_of_the_mean_size": 19.3, "mean_absolute_difference_in_changes_between_members_as_percent_of_their_mean_size": 38.5}, "HSE06-D3 against RPA+rSE": {"on_each_member's_sign": {"agree": 2, "disagree": 0}, "on_each_pair's_order": {"agree": 1, "disagree": 0}, "mean_difference": -0.005, "mean_absolute_difference_as_percent_of_the_mean_size": 3.2, "mean_absolute_difference_in_changes_between_members_as_percent_of_their_mean_size": 26.9}, "ωB97M-V against RPA+rSE": {"on_each_member's_sign": {"agree": 2, "disagree": 0}, "on_each_pair's_order": {"agree": 1, "disagree": 0}, "mean_difference": -0.015, "mean_absolute_difference_as_percent_of_the_mean_size": 1.4, "mean_absolute_difference_in_changes_between_members_as_percent_of_their_mean_size": 11.5}}}]}